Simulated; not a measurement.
{"subject": "Diffusion of B along the coincidence interface of Cu(111) with Si-terminated 3C-SiC(111)", "series": ["Solutes and the host's own atoms diffusing along the coincidence interface of Cu(111) with Si-terminated 3C-SiC(111), in which the moving element changes", "Diffusion of B along interfaces of Cu (fcc), in which the liner or cap changes"], "method": "Plane-wave PAW r²SCAN, at a cutoff of 450 eV, with no spin–orbit coupling, zero-point energy, tunnelling or entropy. The periodic cell has 163 sites and one defect, 9.1 Å from its images. Its size is fixed, as are the atoms at its second interface, 14.4 Å away through the Cu and 10.3 Å on the other side. The perfect crystal's cell has 108 sites, and meshes that are about as dense. A learned potential proposed the defect's forms and the hops between them, some of several atoms at once, from 4.5 Å into the Cu, where heights are negative, to 1.0 Å beyond the interface. The guest wasn't tried on the sites of the SiC or inside that, where it may lie lower. An optimiser of ours then relaxed on r²SCAN's forces the forms that might be lowest, and the forms and saddles of the lowest routes, aiming at 0.03 eV/Å, on 6 k-points and with a Gaussian smearing of 0.25 eV. Those runs had no spin. Hops in which atoms pass from site to site in a ring round the cell were left out. Each relaxed hop was traced from end to end, in steps that move no atom by more than about 1 Å, so a short one may have no points but its ends and its top. No frequencies were calculated. Each energy is a single point on 34 k-points, with a search for lower electronic states, extrapolated from a smearing of 0.15 eV. There the program solves a few k-points and interpolates to the rest, and the search's trials take a coarser mesh. The other methods are such single points on r²SCAN's deciding structures, on 34 k-points, scaled to their own volume of Cu: PBEsol (390 eV, lengths × 0.9964) and RPBE (390 eV, lengths × 1.0269). Lengths, charges and moments are r²SCAN's. A route is a chain of hops that carries B on without end, at least partly along the named direction, and its migration barrier is its highest point over that defect's lowest form. Each activation energy counts from the lowest state in its own cell, so where the interface binds the mover it can have a higher one than the crystal and still carry more. An activation energy adds the cost of forming that defect from the lowest state of B in the same cell, with the host's atoms taken from or given to the perfect crystal. B was made to travel only as an interstitial.", "known_errors": "In random cases without a gap, a second search, twice as hard and on another potential, changed the easiest direction's value by 0.03 eV on average (2% of the mean value), and by over 0.1 eV in 4 of 32, and the other direction's by 0.02 eV on average (1% of the mean value), and by over 0.1 eV in 3 of 32. In tests, mostly of metals' grain boundaries, a new search in a cell of about twice the area changed the easiest direction's value by 0.15 eV on average (8% of the mean value), and by over 0.1 eV in 7 of 12, and the other direction's by 0.13 eV on average (6% of the mean value), and by over 0.1 eV in 3 of 11. One ordered boundary or interface at 0 K isn't a real one, which is more disordered and has many routes.", "lab_check": "This sort missed its lab check, of activation energies along wires' interfaces. Differences between liners or caps were off by 0.39 eV, or 128% of their measured size. Real liners and caps are often amorphous, and ours are crystals.", "clean_interface": {"method": "r²SCAN", "surface_cells_of_wire_and_partner": [13, 9], "angle_between_their_shortest_lattice_vectors_deg": 13.9, "wire_strain_percent": 0, "partner_principal_strains_percent": [-1.4, -1.4], "wire_thickness_A": 14.4, "partner_thickness_A": 10.3, "wire_atoms_in_a_full_layer": 13, "wire_atoms_added_at_the_interface": 0, "wires_outer_layers": [{"atoms": 13, "spacing_from_the_partners_first_layer_A": 2.2}], "pairs_across_the_interface": {"Cu-C": {"shortest_A": 2.81}, "Cu-Si": {"shortest_A": 2.33, "within_2.92_A": {"pairs_per_nm2": 26.4, "mean_A": 2.55}}}, "work_of_separation_J_m2": 3.3, "work_of_parting_one_layer_within_the_wire_J_m2": 2.95, "found_by": "learned potentials' searches over translations and the number of the wire's atoms, with the lowest forms relaxed in r²SCAN. The orientation and termination were chosen, and the interface was kept sharp."}, "in_the_perfect_crystal": [{"defect": "B on a site", "searched": {"PET-MAD": {"starts": 5, "forms": 2}, "r²SCAN": {"forms": 2}}, "forms": [{"form": "A", "B": {"neighbours_A": {"Cu": [2.41, 2.41, 2.43, 2.44, 2.44, 2.46, 2.47, 2.49, 2.49, 2.5, 2.52, 2.53]}, "next_atom_beyond_those_A": 3.53, "Voronoi_volume_A3": 10.6, "from_the_nearest_Cu_site_A": 0.07, "Bader_charge_e": -0.37}, "over_the_lowest_form_eV": {"r²SCAN": 0.0}}], "lowest_form_over_the_lowest_state_of_B_here_eV": {"r²SCAN": 0.14, "PBEsol": 0.09, "RPBE": 0.42}}, {"defect": "B as an interstitial", "searched": {"PET-MAD": {"starts": 19, "forms": 1, "paths": 3}, "r²SCAN": {"forms": 1, "paths": 1}}, "forms": [{"form": "A", "B": {"neighbours_A": {"Cu": [1.94, 1.94, 1.94, 1.94, 1.94, 1.94]}, "next_atom_beyond_those_A": 3.11, "Voronoi_volume_A3": 7.3, "Bader_charge_e": -0.25}, "over_the_lowest_form_eV": {"r²SCAN": 0.0}}], "lowest_form_over_the_lowest_state_of_B_here_eV": {"r²SCAN": 0.0, "PBEsol": 0.0, "RPBE": 0.0}, "main_hops": [{"hop": 1, "between_forms": ["A", "A"], "atoms_that_move_A": [["B", 2.53]], "B_at_the_top": {"neighbours_A": {"Cu": [1.82, 1.82, 2.11, 2.12, 2.12, 2.12]}, "next_atom_beyond_those_A": 2.83, "Voronoi_volume_A3": 8.0, "Bader_charge_e": -0.16}, "top_over_its_two_ends_eV": {"r²SCAN": [0.96, 0.96]}, "top_over_the_lowest_form_eV": {"r²SCAN": 0.96}}], "lowest_route_in_any_direction": {"hops_in_a_repeat": 1, "repeat_A": 2.53, "highest_hop": 1, "migration_barrier_eV": {"r²SCAN": 0.96, "PBEsol": 0.98, "RPBE": 0.88}}}], "at_the_interface": [{"defect": "B on a site", "searched": {"PET-MAD": {"starts": 26, "forms": 10}, "r²SCAN": {"forms": 3}}, "forms": [{"form": "A", "B": {"height_A": -1.19, "neighbours_A": {"Si": [2.16], "Cu": [2.38, 2.39, 2.39, 2.47, 2.47, 2.47, 2.49, 2.5, 2.5]}, "next_atom_beyond_those_A": 3.39, "Voronoi_volume_A3": 10.8, "from_the_nearest_Cu_site_A": 0.04, "Bader_charge_e": -0.79}, "over_the_lowest_form_eV": {"r²SCAN": 0.0}}], "lowest_form_over_the_lowest_state_of_B_here_eV": {"r²SCAN": 0.38, "PBEsol": 0.38, "RPBE": 0.66}}, {"defect": "B as an interstitial", "searched": {"PET-MAD": {"starts": 149, "forms": 22, "paths": 300}, "r²SCAN": {"forms": 5, "paths": 4, "further_tops_looked_at": 8}}, "forms": [{"form": "A", "B": {"height_A": 0.18, "neighbours_A": {"C": [1.62], "Cu": [2.0, 2.04, 2.05], "Si": [2.06, 2.08, 2.11]}, "next_atom_beyond_those_A": 3.2, "Voronoi_volume_A3": 8.3, "Bader_charge_e": -0.11}, "over_the_lowest_form_eV": {"r²SCAN": 0.0}}, {"form": "B", "B": {"height_A": -2.03, "neighbours_A": {"Cu": [1.97, 1.97, 1.97, 1.97, 1.97, 1.97]}, "next_atom_beyond_those_A": 3.04, "Voronoi_volume_A3": 7.7, "Bader_charge_e": -0.27}, "over_the_lowest_form_eV": {"r²SCAN": 0.8}}, {"form": "C", "B": {"height_A": -2.02, "neighbours_A": {"Cu": [1.93, 1.97, 1.98, 2.0, 2.01, 2.17]}, "next_atom_beyond_those_A": 2.58, "Voronoi_volume_A3": 7.9, "Bader_charge_e": -0.26}, "over_the_lowest_form_eV": {"r²SCAN": 0.86}}, {"form": "D", "B": {"height_A": -2.22, "neighbours_A": {"Cu": [1.93, 1.93, 1.94, 1.94, 1.94, 1.94]}, "next_atom_beyond_those_A": 3.09, "Voronoi_volume_A3": 7.3, "Bader_charge_e": -0.3}, "over_the_lowest_form_eV": {"r²SCAN": 0.87}}, {"form": "E", "B": {"height_A": -2.02, "neighbours_A": {"Cu": [1.94, 1.95, 1.96, 1.96, 2.0, 2.04]}, "next_atom_beyond_those_A": 2.91, "Voronoi_volume_A3": 7.7, "Bader_charge_e": -0.26}, "over_the_lowest_form_eV": {"r²SCAN": 0.93}}], "lowest_form_over_the_lowest_state_of_B_here_eV": {"r²SCAN": 0.0, "PBEsol": 0.0, "RPBE": 0.0}, "main_hops": [{"hop": 1, "between_forms": ["B", "C"], "atoms_that_move_A": [["B", 2.17]], "B_at_the_top": {"height_A": -1.98, "neighbours_A": {"Cu": [1.89, 1.89, 2.1, 2.13, 2.16, 2.2]}, "next_atom_beyond_those_A": 2.66, "Voronoi_volume_A3": 8.5, "Bader_charge_e": -0.21}, "top_over_its_two_ends_eV": {"r²SCAN": [0.36, 0.3]}, "top_over_the_lowest_form_eV": {"r²SCAN": 1.16}}, {"hop": 2, "between_forms": ["D", "C"], "atoms_that_move_A": [["B", 2.87]], "B_at_the_top": {"height_A": -1.9, "neighbours_A": {"Cu": [1.9, 1.92, 2.12, 2.12, 2.14, 2.14]}, "next_atom_beyond_those_A": 2.6, "Voronoi_volume_A3": 8.5, "Bader_charge_e": -0.25}, "top_over_its_two_ends_eV": {"r²SCAN": [0.39, 0.4]}, "top_over_the_lowest_form_eV": {"r²SCAN": 1.26}}, {"hop": 3, "between_forms": ["D", "E"], "atoms_that_move_A": [["B", 2.2]], "B_at_the_top": {"height_A": -2.0, "neighbours_A": {"Cu": [1.88, 1.88, 2.09, 2.12, 2.14, 2.15]}, "next_atom_beyond_those_A": 2.6, "Voronoi_volume_A3": 8.4, "Bader_charge_e": -0.23}, "top_over_its_two_ends_eV": {"r²SCAN": [0.41, 0.34]}, "top_over_the_lowest_form_eV": {"r²SCAN": 1.28}}, {"hop": 4, "between_forms": ["C", "E"], "atoms_that_move_A": [["B", 2.54]], "B_at_the_top": {"height_A": -2.07, "neighbours_A": {"Cu": [1.86, 1.88, 2.06, 2.08, 2.14, 2.26]}, "next_atom_beyond_those_A": 2.65, "Voronoi_volume_A3": 8.5, "Bader_charge_e": -0.16}, "top_over_its_two_ends_eV": {"r²SCAN": [0.54, 0.47]}, "top_over_the_lowest_form_eV": {"r²SCAN": 1.4}}], "lowest_route_along_[-101]": {"hops_in_a_repeat": 5, "repeat_A": {"[-101]": 8.85, "[1-21]": 2.19}, "highest_hop": 4, "migration_barrier_eV": {"r²SCAN": 1.4, "PBEsol": 1.43, "RPBE": 1.19}}, "lowest_route_along_[1-21]": {"hops_in_a_repeat": 5, "repeat_A": {"[-101]": 8.85, "[1-21]": 2.19}, "highest_hop": 4, "migration_barrier_eV": {"r²SCAN": 1.4, "PBEsol": 1.43, "RPBE": 1.19}}}], "result": {"in the perfect crystal": {"carried_in_r²SCAN_by": "B as an interstitial", "activation_energy_eV": {"r²SCAN": 0.96, "PBEsol": 0.98, "RPBE": 0.88}}, "along [-101]": {"carried_in_r²SCAN_by": "B as an interstitial", "activation_energy_eV": {"r²SCAN": 1.4, "PBEsol": 1.43, "RPBE": 1.19}}, "along [1-21]": {"carried_in_r²SCAN_by": "B as an interstitial", "activation_energy_eV": {"r²SCAN": 1.4, "PBEsol": 1.43, "RPBE": 1.19}}, "segregation_energy_eV_negative_if_bound": {"r²SCAN": -0.99, "PBEsol": -1.01, "RPBE": -0.87}, "easiest_top_over_the_lowest_state_in_the_perfect_crystal_eV": {"r²SCAN": 0.41, "PBEsol": 0.42, "RPBE": 0.32}, "easiest_direction_less_the_perfect_crystal_eV": {"r²SCAN": 0.45, "PBEsol": 0.45, "RPBE": 0.31}, "agreement": "The methods agree on the sign. In r²SCAN, PBEsol and RPBE the activation energy is higher along the interface. They span 0.14 eV, or 31% of the largest.", "with_the_segregation_energy_counted": {"about": "That difference plus the segregation energy is the change in the activation energy of the flux of B, while it's dilute and in equilibrium with the perfect crystal. A strongly bound one soon fills its sites, and then gains less.", "easiest_direction_less_the_perfect_crystal_eV": {"r²SCAN": -0.55, "PBEsol": -0.56, "RPBE": -0.56}, "agreement": "The methods agree on the sign. In r²SCAN, PBEsol and RPBE that flux has a lower activation energy along the interface. They span 0.01 eV, or 2% of the largest."}, "log10_rates": {"about": "The common logarithm of (kT/h) exp(−E/kT), per second, with that activation energy as E. The prefactor is assumed, and entropies and correlation are left out, so it may be off by a few powers of ten.", "at_100_C": {"easiest direction": {"r²SCAN": -6.0, "PBEsol": -6.4, "RPBE": -3.2, "spread": 3.2}, "perfect crystal": {"r²SCAN": -0.1, "PBEsol": -0.3, "RPBE": 1.0, "spread": 1.3}}, "at_400_C": {"easiest direction": {"r²SCAN": 2.7, "PBEsol": 2.4, "RPBE": 4.2, "spread": 1.8}, "perfect crystal": {"r²SCAN": 6.0, "PBEsol": 5.8, "RPBE": 6.6, "spread": 0.8}}}}, "structures": {"of": "B as an interstitial, at the interface, relaxed in r²SCAN", "cell_A": [[8.8487, 2.1895, 0.0], [-6.3205, 6.5684, 0.0], [0.0, 0.0, 24.6907]], "interface_at_z_A": 12.35, "symbols": "Cu Cu Cu Cu Cu Cu Cu Cu Cu Cu Cu Cu Cu Si Si Si Si Si Si Si Si Si C C C C C C C C C Cu Cu Cu Cu Cu Cu Cu Cu Cu Cu Cu Cu Cu Cu Cu Cu Cu Cu Cu Cu Cu Cu Cu Cu Cu Cu Cu Cu Cu Cu Cu Cu Cu Cu Cu Cu Cu Cu Cu Cu Cu Cu Cu Cu Cu Cu Cu Cu Cu Cu Cu Cu Cu Cu Cu Cu Cu Cu Cu Cu Cu Cu Cu Cu Cu Cu Cu Cu Cu Cu Cu Cu Cu Cu Cu Cu Cu Cu Si Si Si Si Si Si Si Si Si C C C C C C C C C Si Si Si Si Si Si Si Si Si C C C C C C C C C Si Si Si Si Si Si Si Si Si C C C C C C C C C B", "lowest_form_A": [[5.03, 4.46, 23.58], [3.69, 6.58, 23.55], [-6.31, 6.56, 23.5], [-1.25, 2.24, 23.5], [-2.57, 4.43, 23.49], [-3.74, 6.54, 23.5], [1.32, 2.08, 23.55], [-0.01, 4.31, 23.49], [-1.18, 6.58, 23.49], [3.9, 2.17, 23.58], [2.48, 4.3, 23.58], [1.23, 6.54, 23.5], [6.4, 2.28, 23.55], [-2.1, 2.19, 21.06], [-6.31, 6.56, 21.04], [0.85, 2.91, 21.06], [-4.21, 4.38, 21.06], [-3.35, 7.3, 21.06], [3.8, 3.65, 21.06], [-1.25, 5.11, 21.08], [5.92, 1.46, 21.06], [1.69, 5.83, 21.06], [-0.83, 3.4, 21.69], [1.28, 1.2, 21.67], [2.11, 4.13, 21.62], [-2.94, 5.59, 21.69], [4.23, 1.94, 21.62], [5.06, 4.87, 21.62], [0.01, 6.33, 21.69], [7.19, 2.69, 21.67], [2.94, 7.06, 21.67], [6.28, 3.64, 0.91], [5.01, 5.84, 0.9], [-5.08, 5.83, 0.9], [-0.05, 1.43, 0.9], [-1.32, 3.63, 0.87], [-2.54, 5.83, 0.87], [2.52, 1.44, 0.91], [1.22, 3.6, 0.9], [-0.02, 5.79, 0.87], [5.06, 1.43, 0.9], [3.76, 3.62, 0.92], [2.49, 5.8, 0.9], [1.25, 7.99, 0.9], [7.52, 2.87, 2.96], [-2.6, 2.88, 2.96], [-3.86, 5.07, 2.96], [1.2, 0.68, 2.96], [-0.08, 2.86, 2.95], [-1.33, 5.06, 2.94], [-2.59, 7.25, 2.96], [2.46, 2.87, 2.97], [1.2, 5.05, 2.95], [-0.06, 7.24, 2.95], [4.99, 2.87, 2.97], [3.72, 5.07, 2.97], [2.46, 7.25, 2.96], [-2.64, 4.32, 5.02], [-3.89, 6.5, 5.02], [1.16, 2.12, 5.02], [-0.11, 4.3, 5.01], [-1.37, 6.49, 5.01], [3.69, 2.12, 5.02], [2.42, 4.31, 5.02], [1.16, 6.49, 5.01], [6.22, 2.11, 5.01], [4.95, 4.31, 5.02], [3.69, 6.5, 5.02], [-6.43, 6.5, 5.02], [-1.37, 2.12, 5.01], [-1.42, 3.55, 7.07], [-2.67, 5.75, 7.1], [2.4, 1.37, 7.09], [1.12, 3.54, 7.08], [-0.14, 5.72, 7.07], [4.92, 1.36, 7.06], [3.65, 3.56, 7.08], [2.38, 5.75, 7.08], [1.12, 7.93, 7.06], [6.17, 3.56, 7.07], [4.9, 5.76, 7.08], [-5.2, 5.76, 7.07], [-0.15, 1.36, 7.07], [-0.22, 2.8, 9.14], [-1.45, 4.97, 9.15], [-2.67, 7.19, 9.16], [2.36, 2.82, 9.15], [1.09, 4.96, 9.14], [-0.16, 7.14, 9.12], [4.88, 2.79, 9.13], [3.6, 5.0, 9.14], [2.37, 7.2, 9.13], [7.4, 2.79, 9.11], [-2.74, 2.8, 9.14], [-3.97, 5.03, 9.14], [1.09, 0.64, 9.14], [1.03, 2.16, 11.18], [-0.24, 4.26, 11.26], [-1.48, 6.37, 11.22], [3.54, 2.02, 11.28], [2.32, 4.26, 11.38], [1.15, 6.38, 11.16], [6.05, 1.92, 11.14], [4.75, 4.19, 11.21], [3.65, 6.46, 11.23], [-6.5, 6.48, 11.17], [-1.58, 2.05, 11.18], [-2.77, 4.24, 11.25], [-4.0, 6.49, 11.21], [2.98, 0.74, 13.41], [-1.22, 5.14, 13.4], [-0.44, 7.99, 13.47], [0.88, 2.96, 13.43], [1.75, 5.85, 13.42], [-6.17, 6.55, 13.51], [3.82, 3.66, 13.43], [-4.14, 4.39, 13.41], [6.78, 4.49, 13.5], [4.24, 1.96, 14.11], [0.06, 6.34, 14.1], [7.21, 2.69, 14.14], [2.15, 4.15, 14.11], [3.01, 7.05, 14.12], [1.31, 1.26, 14.12], [5.09, 4.87, 14.11], [-2.9, 5.62, 14.11], [-0.79, 3.45, 14.13], [-2.91, 5.61, 16.0], [-0.81, 3.43, 16.02], [0.04, 6.34, 16.0], [1.3, 1.24, 16.01], [2.14, 4.15, 16.01], [2.99, 7.06, 16.01], [4.24, 1.96, 16.01], [5.09, 4.87, 16.01], [7.2, 2.69, 16.03], [-1.65, 6.82, 16.63], [0.46, 4.64, 16.64], [1.3, 7.55, 16.62], [2.56, 2.44, 16.64], [3.41, 5.36, 16.64], [-4.6, 6.1, 16.62], [5.51, 3.17, 16.63], [-2.5, 3.9, 16.63], [-0.39, 1.72, 16.63], [-2.51, 3.9, 18.54], [-0.4, 1.71, 18.53], [0.44, 4.63, 18.54], [-4.61, 6.09, 18.52], [2.55, 2.44, 18.53], [3.39, 5.36, 18.53], [-1.66, 6.82, 18.53], [5.5, 3.17, 18.53], [1.29, 7.55, 18.52], [-1.24, 5.11, 19.17], [0.86, 2.92, 19.15], [1.7, 5.85, 19.15], [-3.35, 7.3, 19.15], [3.82, 3.65, 19.14], [-4.2, 4.39, 19.15], [-0.39, 8.03, 19.15], [-2.08, 2.2, 19.15], [-6.3, 6.57, 19.14], [-1.58, 0.52, 12.52]], "top_of_the_easiest_route_A": [[5.03, 4.46, 23.58], [3.69, 6.58, 23.55], [-6.31, 6.56, 23.5], [-1.25, 2.24, 23.5], [-2.57, 4.43, 23.49], [-3.74, 6.54, 23.5], [1.32, 2.08, 23.55], [-0.01, 4.31, 23.49], [-1.18, 6.58, 23.49], [3.9, 2.17, 23.58], [2.48, 4.3, 23.58], [1.23, 6.54, 23.5], [6.4, 2.28, 23.55], [-2.1, 2.19, 21.06], [-6.31, 6.56, 21.04], [0.85, 2.91, 21.06], [-4.21, 4.38, 21.06], [-3.35, 7.3, 21.06], [3.8, 3.65, 21.06], [-1.25, 5.11, 21.08], [5.92, 1.46, 21.06], [1.69, 5.83, 21.06], [-0.83, 3.4, 21.69], [1.28, 1.2, 21.67], [2.11, 4.13, 21.62], [-2.94, 5.59, 21.69], [4.23, 1.94, 21.62], [5.06, 4.87, 21.62], [0.01, 6.33, 21.69], [7.19, 2.69, 21.67], [2.94, 7.06, 21.67], [6.34, 3.7, 0.89], [5.07, 5.9, 0.88], [-5.02, 5.9, 0.89], [0.02, 1.49, 0.89], [-1.25, 3.68, 0.86], [-2.48, 5.89, 0.86], [2.58, 1.5, 0.9], [1.28, 3.65, 0.89], [0.04, 5.85, 0.86], [5.12, 1.49, 0.89], [3.82, 3.68, 0.91], [2.55, 5.86, 0.89], [1.31, 8.05, 0.89], [7.64, 2.98, 2.94], [-2.48, 2.99, 2.92], [-3.74, 5.2, 2.92], [1.32, 0.8, 2.96], [0.05, 2.98, 2.93], [-1.2, 5.18, 2.91], [-2.46, 7.36, 2.95], [2.59, 2.98, 2.96], [1.33, 5.18, 2.92], [0.06, 7.35, 2.94], [5.12, 2.98, 2.95], [3.85, 5.18, 2.94], [2.58, 7.38, 2.94], [-2.44, 4.49, 4.95], [-3.71, 6.67, 5.01], [1.34, 2.29, 5.01], [0.12, 4.5, 4.94], [-1.18, 6.66, 5.0], [3.88, 2.28, 5.01], [2.62, 4.48, 4.99], [1.35, 6.67, 5.0], [6.4, 2.27, 4.99], [5.13, 4.48, 4.96], [3.86, 6.68, 4.97], [-6.25, 6.68, 5.0], [-1.18, 2.29, 4.96], [-1.09, 3.83, 6.92], [-2.42, 5.96, 7.07], [2.64, 1.58, 7.07], [1.39, 3.78, 7.06], [0.13, 5.98, 7.07], [5.17, 1.58, 7.08], [3.9, 3.77, 7.05], [2.63, 5.96, 7.04], [1.37, 8.16, 7.06], [6.42, 3.77, 6.98], [5.14, 5.99, 6.96], [-4.96, 5.98, 7.04], [0.09, 1.61, 7.05], [0.12, 3.08, 9.11], [-1.11, 5.31, 9.14], [-2.39, 7.48, 9.15], [2.64, 3.06, 9.15], [1.4, 5.24, 9.15], [0.13, 7.46, 9.15], [5.18, 3.11, 9.13], [3.92, 5.26, 9.09], [2.65, 7.43, 9.1], [7.68, 3.06, 9.09], [-2.27, 3.18, 8.81], [-3.68, 5.3, 9.09], [1.36, 0.89, 9.1], [1.24, 2.37, 11.19], [0.04, 4.51, 11.27], [-1.2, 6.71, 11.28], [3.82, 2.39, 11.32], [2.59, 4.54, 11.31], [1.39, 6.67, 11.2], [6.34, 2.27, 11.24], [5.04, 4.64, 12.06], [3.95, 6.72, 11.18], [-6.27, 6.68, 11.13], [-1.37, 2.28, 11.14], [-2.42, 4.52, 11.14], [-3.72, 6.79, 11.15], [2.92, 0.7, 13.44], [-1.28, 5.08, 13.42], [-0.46, 7.98, 13.45], [0.81, 2.9, 13.45], [1.67, 5.8, 13.45], [-6.34, 6.52, 13.44], [3.7, 3.55, 13.57], [-4.23, 4.38, 13.51], [6.79, 4.31, 13.56], [4.19, 1.88, 14.16], [-0.02, 6.28, 14.12], [7.15, 2.6, 14.14], [2.06, 4.11, 14.16], [2.93, 7.02, 14.13], [1.24, 1.19, 14.11], [5.04, 4.82, 14.13], [-2.95, 5.57, 14.12], [-0.86, 3.38, 14.14], [-2.96, 5.57, 16.02], [-0.85, 3.38, 16.03], [-0.01, 6.29, 16.01], [1.25, 1.19, 16.0], [2.08, 4.11, 16.04], [2.94, 7.03, 16.02], [4.2, 1.91, 16.04], [5.04, 4.83, 16.04], [7.15, 2.63, 16.03], [-1.69, 6.78, 16.66], [0.4, 4.6, 16.66], [1.25, 7.51, 16.64], [2.51, 2.4, 16.65], [3.36, 5.32, 16.64], [-4.64, 6.06, 16.63], [5.47, 3.13, 16.64], [-2.54, 3.87, 16.64], [-0.43, 1.67, 16.64], [-2.53, 3.88, 18.54], [-0.42, 1.69, 18.53], [0.42, 4.6, 18.55], [-4.64, 6.07, 18.52], [2.52, 2.41, 18.54], [3.37, 5.33, 18.54], [-1.68, 6.79, 18.55], [5.48, 3.15, 18.54], [1.26, 7.52, 18.53], [-1.27, 5.09, 19.18], [0.84, 2.9, 19.16], [1.68, 5.82, 19.16], [-3.37, 7.28, 19.16], [3.79, 3.63, 19.15], [-4.22, 4.37, 19.16], [-0.42, 8.01, 19.16], [-2.1, 2.18, 19.15], [-6.32, 6.55, 19.14], [-3.3, 2.62, 10.27]]}, "run_times": ["search for forms and paths on the learned potential PET-MAD, 12 runs (108 to 164 atoms): 2 to 397 s each on 8 vCPUs (AMD EPYC, Intel Xeon).", "search for forms and paths on the learned potential PET-MAD (164 atoms): 3,673 s on 16 vCPUs (AMD EPYC).", "force constants on the learned potential PET-MAD, from which DFT's optimiser starts, 6 runs (163 to 164 atoms): 73 to 196 s each on 8 vCPUs (AMD EPYC, Intel Xeon).", "r²SCAN relaxations of forms, paths and saddles in the DFT code, 9 runs (163 to 164 atoms): 12 to 65 s each on one H100.", "r²SCAN single point, with a search for lower electronic states, in the DFT code, 13 runs (108 to 164 atoms): 35 to 51 s each on one H100.", "PBEsol stresses of the perfect crystal, for its lattice, in the DFT code (1 atoms): 4 s on 16 vCPUs (AMD EPYC).", "PBEsol single point, with a search for lower electronic states, in the DFT code, 3 runs (163 to 164 atoms): 24 to 25 s each on one H100.", "RPBE stresses of the perfect crystal, for its lattice, in the DFT code (1 atoms): 5 s on 16 vCPUs (AMD EPYC).", "RPBE single point, with a search for lower electronic states, in the DFT code, 3 runs (163 to 164 atoms): 24 to 36 s each on one H100.", "r²SCAN single point, with a search for lower electronic states, in the DFT code (163 atoms): 45 s on one H200.", "PBEsol single point, with a search for lower electronic states, in the DFT code (163 atoms): 28 s on one H200.", "RPBE single point, with a search for lower electronic states, in the DFT code (163 atoms): 33 s on one H200.", "r²SCAN relaxations of forms, paths and saddles in the DFT code, 3 runs (108 to 109 atoms): 324 to 870 s each on 8 vCPUs (AMD EPYC 9755, Intel Xeon).", "PBEsol single point, with a search for lower electronic states, in the DFT code, 4 runs (108 to 109 atoms): 364 to 828 s each on 8 vCPUs (AMD EPYC, AMD EPYC 9755).", "RPBE single point, with a search for lower electronic states, in the DFT code, 4 runs (108 to 109 atoms): 389 to 711 s each on 8 vCPUs (AMD EPYC, AMD EPYC 9755).", "r²SCAN single point, with a search for lower electronic states, in the DFT code (108 atoms): 371 s on 16 vCPUs (AMD EPYC)."]}